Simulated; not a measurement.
{"material": "Im-3m Cs(110) on P6₃mc BeO(11-20)", "family": "metals on semiconductors and insulators", "design": {"substrate": "BeO", "film": "Cs", "fit": 1}, "method": "One abrupt interface between two stoichiometric slabs in vacuum, at 0 K, with the film strained to the substrate. Indices are on the axes of each space group's standard setting. Each crystal was relaxed beforehand in r²SCAN+rVV10 in VASP. The learned potential PET-MAD ranked its faces and endings, and with D3 chose the arrangement, and but for magnetic metals and some other magnets set the film's thinning and inner displacements and each slab's far face, which DFT holds as they are. r²SCAN+rVV10 in our DFT code (PAW, 480 eV, dipole correction) relaxed up to 6 Å on each side of the interface, and the same atoms of each slab alone, for up to three pairs of endings. The values are those of the pair with the highest work of separation less the cost of its two cuts, which is the potential's less what the bare slabs gain in DFT. Band edges are those of the unstrained bulk crystals in HSE06, plus any spin–orbit shift from r²SCAN in VASP, lined up by the atoms' potentials in each slab's middle, and followed to the interface along any field there.", "check_against_measurements": {"summary": "The barriers were compared with published measurements on 249 pairs, whatever face was measured and with a pair's two barriers related by its measured gap, and were 0.45 eV off for electrons and 0.53 for holes (root mean square), with the largest misses on wide gaps. Their differences between two substrates under one metal beat predicting none, though for electrons only narrowly without the gaps of over 5 eV, but those between two metals on one substrate didn't: they were 0.44 eV off against 0.38, though 70% of those measured at 0.2 eV or more had the right sign. The works were compared with those of 62 pairs, mostly from liquid drops on ceramics or glass and then raised by 28% (the median by which the solid metals' calculated surface energies exceed their liquids' measured surface tensions), and were 0.76 J/m² too high on average, most of all on nitrides, SiC and diamond, and their differences were worse than predicting none (1.04 against 0.54 J/m²). The dipole is unchecked. Where two metals' barriers were calculated to differ by 0.65 eV or more, the measured difference was typically a third of that, so a ranking of metals is the calculation's, and may not hold in real contacts. The 25 electron barriers that were calculated at 0.6 eV or less, with 1.5 eV or more for holes, were 0.5 eV too low on average. About a fifth of the library was added after this comparison: most of its magnets, ordered alloys and semimetals, every crystal of over 24 atoms, and those with Pr, Nd or a noble gas. Eleven electron barriers with those metals, seven of them Cr's, were then 0.77 eV off, or 0.43 without Cr on BN, which was 2.2 eV too low. Three more were stopped unfinished.", "properties": {"electron barrier": {"bar": "missed, with an error in a change of substrate of 0.63 eV, against a bar of 0.40 and 1.31 for predicting no change", "least_change_taken_as_resolved": "0.65 eV"}, "hole barrier": {"bar": "missed, with an error in a change of substrate of 0.80 eV, against a bar of 0.40 and 1.71 for predicting no change", "least_change_taken_as_resolved": "0.8 eV"}}, "failed": {"a barrier's change between two metals on one substrate": "an error of 0.44 eV, against a bar of 0.40 and 0.38 for predicting no change", "work of separation": "an error in a change of 1.04 J/m², against a bar of 0.45 and 0.54 for predicting no change"}}, "known_limit": "Against measurements of liquid metals on crystals with a gap, this method's works of separation did worse than predicting no change. They are those of ideal, clean faces, and can be many times the measured ones, above all on diamond, SiC and nitrides.", "warnings": ["Nothing tests how far the two crystals would react in time, or whether this interface could be grown. Other faces, endings or oxygen contents can give very different values."], "substrate": {"formula": "BeO", "space_group": "P6_3mc", "lattice_lengths_A": [2.689, 2.689, 4.366], "face": "(11-20)", "cells_in_the_ending": 1, "outer_planes_before_relaxing": "Be₂O₂, Be₂O₂ at 1.3 Å, Be₂O₂ at 2.7 Å", "on_the_relaxed_bare_face": "each element's outermost atom lies at a depth of 0.0 Å for O and 0.2 Å for Be", "hse06_gap_eV": 9.59, "r2scan_rvv10_gap_without_spin_orbit_coupling_eV": 8.51, "spin_orbit_coupling_included": false, "bare_ionisation_energy_eV": 8.54, "bare_electron_affinity_eV": -1.05}, "film": {"formula": "Cs", "space_group": "Im-3m", "lattice_lengths_A": [6.161, 6.161, 6.161], "face": "(110)", "cells_in_the_ending": 1, "outer_planes_before_relaxing": "Cs, Cs at 4.4 Å", "note": "The lattice lengths are the unstrained crystal's, and the bare levels the strained film's.", "bare_work_function_eV": 2.15}, "fit": "3 cells of Cs(110) on 4 of BeO(11-20), with [1-10] along [0001], in 81.3 Å² and 201 atoms; the film is strained by +0.8% and +0.2% in the plane and −0.3% along its normal", "values": {"electron_barrier_eV": 2.77, "hole_barrier_eV": 6.82, "work_of_separation_J_per_m2": 0.16, "shortest_distance_across_A": 3.41, "interface_dipole_eV": 0.42}, "standard_errors": {}, "definitions": {"electron_barrier_eV": "The substrate's conduction edge less the Fermi level.", "hole_barrier_eV": "The Fermi level less the substrate's valence edge.", "work_of_separation_J_per_m2": "The energy to part the interface into two relaxed slabs, with the film still strained.", "shortest_distance_across_A": "The shortest distance between an atom of the substrate and one of the film.", "interface_dipole_eV": "How far joining raises the film's levels against the substrate's, from where a common vacuum level puts them."}, "search": ["the learned potential PET-MAD, with D3's dispersion, relaxed 32 placings, and has a work of separation of 0.67 J/m² for this one", "BeO ends, before relaxing and in one cell of its face, in Be₂O₂, Be₂O₂ at 1.3 Å, Be₂O₂ at 2.7 Å"], "other_endings": [], "bonding": "shortest distance across 3.41 Å (Cs–O, the film's atom first); contacts within 1.17 times their covalent radii and 0.7 Å of both atoms' shortest: Cs–O 3.7 per nm² at 3.41–3.53 Å, Cs–Be 2.5 per nm² at 3.48–3.65 Å", "structure": {"cell_A": [[-8.732, 0.0, 0.0], [-4.366, -9.314, 0.0], [0.0, 0.0, 40.32]], "symbols": "Be Be O O Be Be O O Be Be O O Be Be O O Be Be O O Be Be O O Be Be O O Be Be O O Be Be O O Be Be O O Be Be O O Be Be O O Be Be O O Be Be O O Be Be O O Be Be O O Be Be O O Be Be O O Be Be O O Be Be O O Be Be O O Be Be O O Be Be O O Be Be O O Be Be O O Be Be O O Be Be O O Be Be O O Be Be O O Be Be O O Be Be O O Be Be O O Be Be O O Be Be O O Be Be O O Be Be O O Be Be O O Be Be O O Be Be O O Be Be O O Be Be O O Be Be O O Be Be O O Be Be O O Be Be O O Be Be O O Be Be O O Be Be O O Cs Cs Cs Cs Cs Cs Cs Cs Cs", "substrate_atoms": 192, "positions_from_the_learned_potential_A": [[-4.47, -4.05, 7.49], [-6.66, -0.61, 7.49], [-5.98, -3.9, 7.31], [-8.16, -0.75, 7.31], [-4.36, -1.57, 8.57], [-6.55, -3.09, 8.57], [-6.01, -1.55, 8.6], [-8.19, -3.11, 8.6], [-4.37, -3.88, 9.98], [-6.55, -0.77, 9.98], [-6.02, -3.88, 9.96], [-8.2, -0.78, 9.96], [-4.37, -1.55, 11.3], [-6.55, -3.1, 11.3], [-6.02, -1.55, 11.3], [-8.2, -3.1, 11.3], [-4.37, -3.88, 12.64], [-6.55, -0.78, 12.64], [-6.02, -3.88, 12.64], [-8.2, -0.78, 12.64], [-4.37, -1.55, 13.99], [-6.55, -3.1, 13.99], [-6.02, -1.55, 13.99], [-8.2, -3.1, 13.99], [-4.37, -3.88, 15.33], [-6.55, -0.78, 15.33], [-6.02, -3.88, 15.33], [-8.2, -0.78, 15.33], [-4.37, -1.55, 16.67], [-6.55, -3.1, 16.67], [-6.02, -1.55, 16.67], [-8.2, -3.1, 16.67], [-4.37, -3.88, 17.98], [-6.55, -0.77, 17.98], [-6.01, -3.89, 18.03], [-8.19, -0.77, 18.03], [-4.37, -1.56, 19.3], [-6.56, -3.1, 19.29], [-6.01, -1.55, 19.37], [-8.19, -3.11, 19.38], [-4.36, -3.91, 20.72], [-6.55, -0.75, 20.71], [-6.0, -3.88, 20.72], [-8.19, -0.78, 20.74], [-4.51, -1.78, 21.7], [-6.7, -2.88, 21.68], [-5.98, -1.58, 22.03], [-8.16, -3.08, 22.04], [-8.84, -4.05, 7.49], [-2.29, -0.61, 7.49], [-10.34, -3.9, 7.31], [-3.79, -0.75, 7.31], [-8.73, -1.57, 8.57], [-2.18, -3.09, 8.57], [-1.65, -1.55, 8.6], [-3.83, -3.11, 8.6], [-8.74, -3.88, 9.98], [-2.19, -0.77, 9.98], [-10.38, -3.88, 9.96], [-3.83, -0.78, 9.96], [-8.73, -1.55, 11.3], [-2.18, -3.1, 11.3], [-1.65, -1.55, 11.3], [-3.83, -3.1, 11.3], [-8.73, -3.88, 12.64], [-2.18, -0.78, 12.64], [-10.38, -3.88, 12.64], [-3.83, -0.78, 12.64], [-8.73, -1.55, 13.99], [-2.18, -3.1, 13.99], [-1.65, -1.55, 13.99], [-3.83, -3.1, 13.99], [-8.73, -3.88, 15.33], [-2.18, -0.78, 15.33], [-10.38, -3.88, 15.33], [-3.83, -0.78, 15.33], [-8.73, -1.55, 16.67], [-2.18, -3.1, 16.67], [-1.65, -1.55, 16.67], [-3.83, -3.1, 16.67], [-8.74, -3.88, 17.99], [-2.18, -0.78, 17.98], [-10.38, -3.89, 18.03], [-3.82, -0.77, 18.03], [-8.74, -1.56, 19.31], [-2.19, -3.1, 19.31], [-1.64, -1.55, 19.38], [-3.83, -3.1, 19.38], [-8.73, -3.9, 20.72], [-2.17, -0.76, 20.71], [-10.38, -3.88, 20.74], [-3.82, -0.78, 20.73], [-8.86, -1.74, 21.79], [-2.31, -2.93, 21.79], [-1.63, -1.57, 22.06], [-3.8, -3.09, 22.07], [-4.47, -8.7, 7.49], [-6.66, -5.26, 7.49], [-5.98, -8.56, 7.31], [-8.16, -5.41, 7.31], [-4.36, -6.22, 8.57], [-6.55, -7.74, 8.57], [-6.01, -6.21, 8.6], [-8.19, -7.76, 8.6], [-4.37, -8.54, 9.98], [-6.55, -5.43, 9.98], [-6.02, -8.53, 9.96], [-8.2, -5.44, 9.96], [-4.37, -6.21, 11.3], [-6.55, -7.76, 11.3], [-6.02, -6.21, 11.3], [-8.2, -7.76, 11.3], [-4.37, -8.54, 12.64], [-6.55, -5.43, 12.64], [-6.02, -8.54, 12.64], [-8.2, -5.43, 12.64], [-4.37, -6.21, 13.99], [-6.55, -7.76, 13.99], [-6.02, -6.21, 13.99], [-8.2, -7.76, 13.99], [-4.37, -8.54, 15.33], [-6.55, -5.43, 15.33], [-6.02, -8.54, 15.33], [-8.2, -5.43, 15.33], [-4.37, -6.21, 16.67], [-6.55, -7.76, 16.67], [-6.02, -6.21, 16.67], [-8.2, -7.76, 16.67], [-4.37, -8.54, 17.99], [-6.55, -5.43, 17.98], [-6.01, -8.54, 18.03], [-8.19, -5.43, 18.03], [-4.37, -6.22, 19.3], [-6.56, -7.75, 19.31], [-6.01, -6.21, 19.38], [-8.19, -7.76, 19.38], [-4.36, -8.56, 20.72], [-6.55, -5.41, 20.71], [-6.0, -8.53, 20.74], [-8.19, -5.44, 20.73], [-4.5, -6.4, 21.74], [-6.67, -7.55, 21.76], [-5.98, -6.21, 22.05], [-8.16, -7.75, 22.06], [-8.84, -8.7, 7.49], [-11.02, -5.26, 7.49], [-10.34, -8.56, 7.31], [-3.79, -5.41, 7.31], [-8.73, -6.22, 8.57], [-10.91, -7.74, 8.57], [-10.38, -6.21, 8.6], [-3.83, -7.76, 8.6], [-8.74, -8.54, 9.98], [-10.92, -5.43, 9.98], [-10.38, -8.53, 9.96], [-3.83, -5.44, 9.96], [-8.73, -6.21, 11.3], [-10.92, -7.76, 11.3], [-10.38, -6.21, 11.3], [-3.83, -7.76, 11.3], [-8.73, -8.54, 12.64], [-10.92, -5.43, 12.64], [-10.38, -8.54, 12.64], [-3.83, -5.43, 12.64], [-8.73, -6.21, 13.99], [-10.92, -7.76, 13.99], [-10.38, -6.21, 13.99], [-3.83, -7.76, 13.99], [-8.73, -8.54, 15.33], [-10.92, -5.43, 15.33], [-10.38, -8.54, 15.33], [-3.83, -5.43, 15.33], [-8.73, -6.21, 16.67], [-10.92, -7.76, 16.67], [-10.38, -6.21, 16.67], [-3.83, -7.76, 16.67], [-8.73, -8.54, 17.98], [-10.92, -5.43, 17.98], [-10.37, -8.54, 18.03], [-3.82, -5.43, 18.03], [-8.74, -6.22, 19.3], [-10.92, -7.76, 19.29], [-10.38, -6.21, 19.38], [-3.83, -7.76, 19.38], [-8.72, -8.56, 20.71], [-10.91, -5.41, 20.72], [-10.37, -8.54, 20.71], [-3.82, -5.44, 20.73], [-8.85, -6.41, 21.76], [-11.05, -7.58, 21.72], [-10.35, -6.25, 22.04], [-3.79, -7.73, 22.04], [-7.35, -3.71, 33.01], [-7.35, -6.82, 28.68], [-6.13, -4.01, 24.56], [-11.72, -6.82, 33.01], [-7.35, -0.61, 28.68], [-11.0, -6.58, 24.89], [-2.98, -0.61, 33.01], [-2.98, -3.71, 28.68], [-3.18, -0.44, 24.42]], "relaxed_positions_A": [[-4.47, -4.05, 7.49], [-6.66, -0.61, 7.49], [-5.98, -3.9, 7.31], [-8.16, -0.75, 7.31], [-4.36, -1.57, 8.57], [-6.55, -3.09, 8.57], [-6.01, -1.55, 8.6], [-8.19, -3.11, 8.6], [-4.37, -3.88, 9.98], [-6.55, -0.77, 9.98], [-6.02, -3.88, 9.96], [-8.2, -0.78, 9.96], [-4.37, -1.55, 11.3], [-6.55, -3.1, 11.3], [-6.02, -1.55, 11.3], [-8.2, -3.1, 11.3], [-4.37, -3.88, 12.64], [-6.55, -0.78, 12.64], [-6.02, -3.88, 12.64], [-8.2, -0.78, 12.64], [-4.37, -1.55, 13.99], [-6.55, -3.1, 13.99], [-6.02, -1.55, 13.99], [-8.2, -3.1, 13.99], [-4.37, -3.88, 15.33], [-6.55, -0.78, 15.33], [-6.02, -3.88, 15.33], [-8.2, -0.78, 15.33], [-4.37, -1.55, 16.67], [-6.55, -3.1, 16.67], [-6.02, -1.55, 16.67], [-8.2, -3.1, 16.67], [-4.37, -3.88, 18.02], [-6.55, -0.78, 18.02], [-6.02, -3.88, 18.01], [-8.2, -0.77, 18.02], [-4.37, -1.55, 19.35], [-6.55, -3.1, 19.34], [-6.02, -1.55, 19.36], [-8.2, -3.11, 19.36], [-4.36, -3.89, 20.76], [-6.55, -0.76, 20.76], [-6.02, -3.88, 20.71], [-8.2, -0.78, 20.73], [-4.48, -1.71, 21.85], [-6.66, -2.93, 21.8], [-5.98, -1.58, 22.01], [-8.15, -3.08, 22.02], [-8.84, -4.05, 7.49], [-2.29, -0.61, 7.49], [-10.34, -3.9, 7.31], [-3.79, -0.75, 7.31], [-8.73, -1.57, 8.57], [-2.18, -3.09, 8.57], [-1.65, -1.55, 8.6], [-3.83, -3.11, 8.6], [-8.74, -3.88, 9.98], [-2.19, -0.77, 9.98], [-10.38, -3.88, 9.96], [-3.83, -0.78, 9.96], [-8.73, -1.55, 11.3], [-2.18, -3.1, 11.3], [-1.65, -1.55, 11.3], [-3.83, -3.1, 11.3], [-8.73, -3.88, 12.64], [-2.18, -0.78, 12.64], [-10.38, -3.88, 12.64], [-3.83, -0.78, 12.64], [-8.73, -1.55, 13.99], [-2.18, -3.1, 13.99], [-1.65, -1.55, 13.99], [-3.83, -3.1, 13.99], [-8.73, -3.88, 15.33], [-2.18, -0.78, 15.33], [-10.38, -3.88, 15.33], [-3.83, -0.78, 15.33], [-8.73, -1.55, 16.67], [-2.18, -3.1, 16.67], [-1.65, -1.55, 16.67], [-3.83, -3.1, 16.67], [-8.73, -3.88, 18.02], [-2.18, -0.78, 18.03], [-10.38, -3.88, 18.02], [-3.83, -0.77, 18.02], [-8.74, -1.55, 19.35], [-2.19, -3.1, 19.36], [-1.65, -1.55, 19.37], [-3.84, -3.11, 19.36], [-8.73, -3.9, 20.77], [-2.18, -0.76, 20.77], [-10.38, -3.88, 20.74], [-3.83, -0.78, 20.72], [-8.83, -1.7, 21.88], [-2.29, -2.96, 21.89], [-1.62, -1.57, 22.04], [-3.8, -3.08, 22.02], [-4.47, -8.7, 7.49], [-6.66, -5.26, 7.49], [-5.98, -8.56, 7.31], [-8.16, -5.41, 7.31], [-4.36, -6.22, 8.57], [-6.55, -7.74, 8.57], [-6.01, -6.21, 8.6], [-8.19, -7.76, 8.6], [-4.37, -8.54, 9.98], [-6.55, -5.43, 9.98], [-6.02, -8.53, 9.96], [-8.2, -5.44, 9.96], [-4.37, -6.21, 11.3], [-6.55, -7.76, 11.3], [-6.02, -6.21, 11.3], [-8.2, -7.76, 11.3], [-4.37, -8.54, 12.64], [-6.55, -5.43, 12.64], [-6.02, -8.54, 12.64], [-8.2, -5.43, 12.64], [-4.37, -6.21, 13.99], [-6.55, -7.76, 13.99], [-6.02, -6.21, 13.99], [-8.2, -7.76, 13.99], [-4.37, -8.54, 15.33], [-6.55, -5.43, 15.33], [-6.02, -8.54, 15.33], [-8.2, -5.43, 15.33], [-4.37, -6.21, 16.67], [-6.55, -7.76, 16.67], [-6.02, -6.21, 16.67], [-8.2, -7.76, 16.67], [-4.37, -8.54, 18.02], [-6.55, -5.44, 18.02], [-6.02, -8.54, 18.02], [-8.2, -5.43, 18.02], [-4.37, -6.21, 19.35], [-6.55, -7.76, 19.35], [-6.02, -6.2, 19.36], [-8.2, -7.77, 19.36], [-4.37, -8.55, 20.77], [-6.55, -5.42, 20.75], [-6.02, -8.53, 20.73], [-8.2, -5.44, 20.73], [-4.48, -6.36, 21.86], [-6.66, -7.59, 21.86], [-5.99, -6.22, 22.02], [-8.16, -7.74, 22.02], [-8.84, -8.7, 7.49], [-11.02, -5.26, 7.49], [-10.34, -8.56, 7.31], [-3.79, -5.41, 7.31], [-8.73, -6.22, 8.57], [-10.91, -7.74, 8.57], [-10.38, -6.21, 8.6], [-3.83, -7.76, 8.6], [-8.74, -8.54, 9.98], [-10.92, -5.43, 9.98], [-10.38, -8.53, 9.96], [-3.83, -5.44, 9.96], [-8.73, -6.21, 11.3], [-10.92, -7.76, 11.3], [-10.38, -6.21, 11.3], [-3.83, -7.76, 11.3], [-8.73, -8.54, 12.64], [-10.92, -5.43, 12.64], [-10.38, -8.54, 12.64], [-3.83, -5.43, 12.64], [-8.73, -6.21, 13.99], [-10.92, -7.76, 13.99], [-10.38, -6.21, 13.99], [-3.83, -7.76, 13.99], [-8.73, -8.54, 15.33], [-10.92, -5.43, 15.33], [-10.38, -8.54, 15.33], [-3.83, -5.43, 15.33], [-8.73, -6.21, 16.67], [-10.92, -7.76, 16.67], [-10.38, -6.21, 16.67], [-3.83, -7.76, 16.67], [-8.73, -8.54, 18.02], [-10.92, -5.43, 18.02], [-10.38, -8.54, 18.02], [-3.83, -5.43, 18.02], [-8.74, -6.21, 19.35], [-10.92, -7.76, 19.34], [-10.39, -6.2, 19.37], [-3.83, -7.77, 19.36], [-8.73, -8.55, 20.76], [-10.91, -5.42, 20.77], [-10.38, -8.54, 20.72], [-3.83, -5.43, 20.72], [-8.84, -6.37, 21.87], [-11.02, -7.61, 21.84], [-10.35, -6.25, 22.04], [-3.8, -7.72, 22.02], [-7.28, -3.66, 33.77], [-7.29, -6.76, 29.43], [-6.71, -3.83, 25.15], [-11.65, -6.77, 33.77], [-7.29, -0.56, 29.43], [-11.12, -6.58, 25.34], [-2.92, -0.56, 33.77], [-2.92, -3.66, 29.43], [-2.27, -0.46, 25.24]], "largest_force_eV_per_A": 0.072}, "run_times": ["structure search with the learned potential PET-MAD and D3 (201 atoms): 591 s on 16 vCPUs (AMD EPYC).", "r²SCAN+rVV10 potentials and edges of a bulk crystal in our DFT code (4 atoms): 3 s on 16 vCPUs (AMD EPYC).", "HSE06 band edges of a bulk crystal in our DFT code (4 atoms): 4 s on 16 vCPUs (AMD EPYC).", "r²SCAN+rVV10 relaxation of a slab in our DFT code, 2 runs (9 to 201 atoms): 27 to 3,487 s each on 16 vCPUs (Intel Xeon).", "r²SCAN+rVV10 single point of a slab in our DFT code, 2 runs (9 to 201 atoms): 44 to 1,280 s each on 16 vCPUs (Intel Xeon).", "r²SCAN+rVV10 relaxation of a slab in our DFT code (192 atoms): 109 s on 16 vCPUs (Intel Xeon).", "r²SCAN+rVV10 single point of a slab in our DFT code (192 atoms): 188 s on 16 vCPUs (Intel Xeon)."]}